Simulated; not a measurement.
{"formula": "FrCl5", "space_group": "C2/m", "property": "orbital make-up of the electronic states", "method": {"name": "r²SCAN+rVV10, with Löwdin's projections of the states", "program": "our DFT code", "known_error": "In our tests on 61 crystals, our DFT code and VASP agreed within 0.05 eV on a centre and 1 point on a share nine times in ten, but another choice of orbitals often changes a share by 10 to 60% of itself, and typically moves a centre by 0.1 eV, or by 0.3 for an early metal's d and 0.7 for a metal's p."}, "notes": ["Our DFT code projects the states on free atoms' orbitals, made orthogonal by Löwdin's method, and our own script averages over energy, so counts and shares are approximate.", "A shell's centre is the mean energy of the middle 80% of its filled states, over all its element's atoms, and its marks are the means around their 10% and 90% points. Its count includes its share of the bonds, so a formally empty shell has one too.", "Energies are from the valence-band top, and states are counted down to −17 eV. A shell may have gaps between its marks, so its centre is a mean and needn't be a level. Weight in a distant band can pull a mark far out, and the centre too.", "The shares of the highest filled and the lowest empty state are means over any states that are degenerate with them. Those within 0.3 eV can differ, since a flatter band nearby can outweigh that state.", "The rest of the states lies in shells that aren't named, such as most elements' outer s, or in no orbital, as between the atoms. Most metals' empty p shells aren't projected on, so their neighbours' counts and shares take in part of that weight.", "The values leave out spin–orbit coupling.", "The remaining notes are on the crystal's structure and ground state.", "Nearly all the compounds of Fr from which the hull is built are copies of like elements' compounds, so a missing competing phase is likelier than usual.", "DFT overbinds the Cl₃⁻ ion. In our test of the free ion, Cl⁻ and Cl₂ bind by 1.07 eV in CCSD(T), but by 1.50 in r²SCAN and 1.29 in HSE06. So a crystal that holds it can seem more stable than it is, by about that difference for each ion. In our tests on three salts of Br₃⁻ and I₃⁻, which are measured from the solid halogens, r²SCAN and HSE06 differed by under 0.1 eV, against 0.6 to 0.7 for those of F₃⁻.", "The gap of a halide in r²SCAN+rVV10 is typically 25 to 35% too narrow, by our tests."], "caution": "The crystal's structure or ground state is in some doubt; see the notes after the results.", "structure": {"cell": {"a": 9.266, "b": 6.651, "c": 7.421, "beta": 126.18}, "sites": [["Fr", "2a", 0, 0, 0], ["Cl", "2c", 0, 0, 0.5], ["Cl", "4i", 0.285, 0, 0.8228], ["Cl", "4i", 0.4442, 0, 0.5856]], "relaxed_in": "r²SCAN+rVV10", "starting_structure": "a guess, made by putting other elements into another crystal's structure, with its cell estimated from like compounds, by learned potentials and a fit to DFT's volumes"}, "values": {"filled_shells": {"Cl 3p": {"electrons_per_atom": 5.2, "centre_eV": -2.01, "lower_mark_eV": -5.1, "upper_mark_eV": -0.3}}, "shares_within_0.3_eV_of_the_valence_band_top_percent": {"Cl 3p": 98, "the rest": 2}, "shares_within_0.3_eV_of_the_conduction_band_bottom_percent": {"Cl 3p": 92, "the rest": 8}, "shares_of_the_highest_filled_state_percent": {"Cl 3p": 99, "the rest": 1}, "shares_of_the_lowest_empty_state_percent": {"Cl 3p": 89, "the rest": 11}}, "ground_state": {"method": "r²SCAN+rVV10", "program": "our DFT code", "energy_above_hull_meV_per_atom": 0, "magnetic_order": "none"}, "notes_on_the_results": {"notes": ["The remaining notes are on the crystal's structure and ground state.", "The crystal's relaxation began in space group Cm with 6 atoms in the primitive cell, and ended within 0.03 Å of the higher symmetry of space group C2/m.", "The crystal's strongest bonds, judged by their lengths, formed layers before its relaxation, and now form a three-dimensional network."]}, "run_times": {"this_property": ["Our DFT code, r²SCAN+rVV10 single point with density of states (6 atoms, 5×5×5 k-mesh, 12×12×12 k-mesh for the density of states): 33 s on 16 vCPUs (Intel Xeon)."]}}